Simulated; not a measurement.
{"formula": "FrRbTe", "space_group": "Pnma", "property": "Bader charges", "method": {"name": "r²SCAN+rVV10, with Bader's analysis of the density", "program": "our DFT code", "known_error": "In our tests on over 100 crystals, our DFT code's and VASP's mean charges of an element differed by 0.01 e in the median, and by about 0.3 e at most, in perchlorates, where our DFT code's match a calculation with all the electrons."}, "notes": ["A Bader charge is not an oxidation state: in a salt it's usually smaller, and in an alloy it also counts how the atoms share the space.", "Our own script averages the atoms' charges, and gives any maximum of the density on a bond between two like atoms of a non-metal or metalloid to those atoms.", "The values leave out spin–orbit coupling.", "The remaining notes are on the crystal's structure and ground state.", "Nearly all the compounds of Fr from which the hull is built are copies of like elements' compounds, so a missing competing phase is likelier than usual.", "The gap in r²SCAN+rVV10 is typically 20 to 30% too narrow, by our tests.", "With spin–orbit coupling a gap in r²SCAN+rVV10 is usually too narrow, so it needn't be nearer the real one than the gap without."], "values": {"mean_charges_e": {"Fr": 0.73, "Rb": 0.75, "Te": -1.47}, "mean_basin_volumes_Å3": {"Fr": 49.5, "Rb": 31.1, "Te": 65.1}}, "structure": {"cell": {"a": 9.287, "b": 5.838, "c": 10.78}, "sites": [["Fr", "4c", 0.0183, 0.25, 0.1911], ["Rb", "4c", 0.1553, 0.25, 0.5775], ["Te", "4c", 0.2646, 0.25, 0.8968]], "relaxed_in": "r²SCAN+rVV10", "starting_structure": "a guess, made by putting other elements into another crystal's structure, with its cell estimated from like compounds, by learned potentials and a fit to DFT's volumes"}, "ground_state": {"method": "r²SCAN+rVV10", "program": "our DFT code", "energy_above_hull_meV_per_atom": 0, "magnetic_order": "none"}, "run_times": {"this_property": ["Our DFT code, r²SCAN+rVV10 single point with Bader charges (12 atoms, 72 k-points): 66 s on 4 vCPUs (Intel Xeon)."]}}